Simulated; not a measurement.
{"formula": "Sr2GeTe2S2", "space_group": "P2_1/m", "property": "Seebeck coefficient against doping and temperature", "of": {"carriers": "electrons"}, "method": {"name": "Boltzmann equation at a constant relaxation time, on r²SCAN's bands with spin–orbit coupling and without rVV10", "program": "The DFT code and BoltzTraP2 26.3.1", "known_error": "In our tests on 18 doped crystals with gaps under 1 eV in r²SCAN, it missed 76 measured coefficients by 24 μV/K in the median, and nine in ten by under 100. Our checks add no k-points between the lines that a note describes, so a value can occasionally be off by several times what they show, above all where many bands cross near an edge, as in a supercell."}, "notes": ["Each mass is that of one parabolic band with as many electrons and the same conductivity or Seebeck coefficient. Those are of the electrons alone, and count the undoped crystal's own among them.", "The values without an axis are for grains of all orientations side by side. In so low a symmetry the axes are the conductivity's principal ones, which are found anew at each doping and temperature.", "While one sign of carrier conducts, the coefficient depends on how the relaxation time changes with energy, and not on its length. The second set of values has scattering in proportion to the density of states, which in doped crystals missed measurements by more, nearly always falling short, and sometimes had the wrong sign.", "Doping only moves the Fermi level in the static crystal's bands, which is crude at 10²¹ per cm³. Phonon drag and polarons are left out, and whether the crystal can be so doped or so heated isn't calculated.", "The remaining notes are on the crystal's structure and ground state.", "Without spin–orbit coupling, a narrow gap in r²SCAN+rVV10 of a compound of Sb, Te, Hg or Tl can be too wide as well as too narrow."], "caution": "Some of these results are doubtful; see the notes after them.", "values": {"net_doping_per_cm3": [1e+18, 1e+19, 1e+20, 1e+21], "seebeck_coefficient_microvolt_per_K": {"300 K": [-420, -228, -78, -35], "600 K": [-506, -317, -141, -63], "900 K": [-298, -367, -194, -86]}, "seebeck_coefficient_with_scattering_by_density_of_states_microvolt_per_K": {"300 K": [-373, -184, -46, 7], "600 K": [-452, -263, -90, 1], "900 K": [-265, -302, -126, -15]}, "seebeck_coefficient_by_axis_microvolt_per_K": {"best conducting": {"300 K": [-420, -228, -78, -38], "600 K": [-511, -317, -142, -67], "900 K": [-444, -376, -197, -92]}, "second": {"300 K": [-420, -228, -78, -24], "600 K": [-482, -317, -141, -40], "900 K": [85, -330, -188, -54]}, "third": {"300 K": [-420, -228, -76, -16], "600 K": [-492, -312, -131, -26], "900 K": [-77, -336, -171, -38]}}, "conductivity_over_relaxation_time_1e18_per_ohm_m_s": {"300 K": [0.082, 0.82, 7.6, 52], "600 K": [0.078, 0.77, 7.3, 51], "900 K": [0.17, 0.73, 6.8, 50]}, "conductivity_over_relaxation_time_by_axis_1e18_per_ohm_m_s": {"best conducting": {"300 K": [0.2, 2.0, 18, 130], "600 K": [0.19, 1.9, 18, 130], "900 K": [0.35, 1.8, 16, 130]}, "second": {"300 K": [0.029, 0.29, 2.7, 18], "600 K": [0.028, 0.27, 2.6, 16], "900 K": [0.1, 0.27, 2.4, 15]}, "third": {"300 K": [0.02, 0.19, 1.8, 7.1], "600 K": [0.019, 0.18, 1.7, 7.0], "900 K": [0.05, 0.17, 1.5, 6.6]}}, "undoped_seebeck_coefficient_microvolt_per_K": {"300 K": -246, "600 K": -183, "900 K": -166}, "undoped_seebeck_coefficient_with_scattering_by_density_of_states_microvolt_per_K": {"300 K": -174, "600 K": -168, "900 K": -156}, "undoped_seebeck_coefficient_by_axis_microvolt_per_K": {"best conducting": {"300 K": -817, "600 K": -505, "900 K": -400}, "second": {"300 K": 644, "600 K": 346, "900 K": 244}, "third": {"300 K": 278, "600 K": 141, "900 K": 94}}, "undoped_conductivity_over_relaxation_time_1e18_per_ohm_m_s": {"300 K": 1.1e-05, "600 K": 0.011, "900 K": 0.14}, "undoped_conductivity_over_relaxation_time_by_axis_1e18_per_ohm_m_s": {"best conducting": {"300 K": 1.8e-05, "600 K": 0.019, "900 K": 0.26}, "second": {"300 K": 9.5e-06, "600 K": 0.0093, "900 K": 0.12}, "third": {"300 K": 3.9e-06, "600 K": 0.0039, "900 K": 0.049}}, "undoped_carriers_of_each_sign_per_cm3": {"300 K": 77000000000000.0, "600 K": 8.7e+16, "900 K": 1.3e+18}, "fermi_level_above_the_conduction_band_bottom_eV": {"300 K": [-0.06, 0.01, 0.13, 0.46], "600 K": [-0.18, -0.05, 0.11, 0.44], "900 K": [-0.27, -0.14, 0.07, 0.42]}, "conductivity_mass_in_electron_masses": {"300 K": [0.34, 0.34, 0.37, 0.55], "600 K": [0.36, 0.37, 0.39, 0.55], "900 K": [0.39, 0.4, 0.42, 0.57]}, "seebeck_mass_in_electron_masses": {"300 K": [0.56, 0.57, 0.58, 1.2], "600 K": [0.58, 0.58, 0.6, 1.1], "900 K": [0.62, 0.63, 0.66, 1.0]}, "highest_power_factor_over_relaxation_time_1e10_W_per_m_K2_s": {"300 K": 6.4, "600 K": 20, "900 K": 36}, "doping_at_that_power_factor_per_cm3": {"300 K": 1e+21, "600 K": 1e+21, "900 K": 1e+21}, "seebeck_coefficient_at_that_power_factor_microvolt_per_K": {"300 K": -35, "600 K": -63, "900 K": -86}, "with_a_coefficient_of_at_least_100_microvolt_per_K": {"highest_power_factor_over_relaxation_time_1e10_W_per_m_K2_s": {"300 K": 5.2, "600 K": 15, "900 K": 34}, "doping_at_that_power_factor_per_cm3": {"300 K": 4e+19, "600 K": 1e+20, "900 K": 6e+20}, "seebeck_coefficient_at_that_power_factor_microvolt_per_K": {"300 K": -135, "600 K": -125, "900 K": -101}}, "gap_of_these_bands_eV": 0.61}, "structure": {"cell": {"a": 7.213, "b": 6.843, "c": 8.517, "beta": 106.97}, "sites": [["Sr", "2e", 0.2187, 0.25, 0.0581], ["Sr", "2e", 0.19, 0.25, 0.5451], ["Ge", "2e", 0.7713, 0.25, 0.1885], ["Te", "2e", 0.6071, 0.25, 0.417], ["Te", "2e", 0.5932, 0.25, 0.882], ["S", "4f", 0.0176, 0.5025, 0.7599]], "relaxed_in": "r²SCAN+rVV10", "starting_structure": "a guess, made by putting other elements into a known structure and scaling its cell"}, "ground_state": {"method": "r²SCAN+rVV10", "program": "dft", "energy_above_hull_meV_per_atom": 17, "magnetic_order": "none"}, "notes_on_the_results": {"notes": ["The undoped crystal's own electrons and holes change the coefficient by 10 μV/K or more up to 10¹⁹ per cm³ at 900 K, and the second set's often at heavier doping and lower temperature too. Those values hang on the gap, and on giving electrons and holes the same relaxation time. r²SCAN usually makes a gap too narrow. HSE06 gives these bands a gap of 0.99 eV.", "The bands have a gap of 0.61 eV, against a gap of 0.68 eV without spin–orbit coupling.", "Within 0.3 eV of their bottom, the conduction bands have minima at the zone-boundary point k = (0.5, 0, 0) (one valley). Here k is in the reciprocal axes of the conventional cell. Valleys with a barrier of under 15 meV between them count as one. Where two bands cross, the interpolation can make the crossing look like a valley.", "The sums count the calculated bands' states within 1.2 eV of the band edges, with BoltzTraP2's limit on the Fermi function's argument (fd._FD_XMAX) set to 60. For the second set, our script finds the mean squared velocity at each energy in bins of 0.005 meV, on up to eight randomly shifted k-meshes.", "BoltzTraP2 interpolated the bands from 2,016 k-points that symmetry leaves distinct, and misses further points near the edges by about 1 meV. The crystal's lattice planes lie up to 8.1 Å apart, so each k-point near a band edge was put on a line of 12 across the zone, at right angles to those planes. As a check, the sums were repeated with lines of half as many, and with a Fourier series that is smoother from one line to the next, each time with other random shifts. That changes the given tables of Seebeck coefficients and conductivities by 5% or less, with a coefficient's size taken as at least 86 μV/K and at most 500.", "The undoped values hang on the gap, and the coefficient above all on the assumption that electrons and holes have the same relaxation time. At 300 and 600 K they hold only for a perfect crystal, since a real one's defects can outnumber so few carriers.", "The highest power factor is sought among the dopings of 10¹⁷ to 10²¹ per cm³ that give the coefficient the carriers' own sign, and leave the Fermi level within 0.5 eV of the gap. At 300, 600 and 900 K it is still rising at one of those limits. At 300, 600 and 900 K its coefficient is under 100 μV/K in size, so the carriers' own conduction of heat would leave a poor thermoelectric."]}, "run_times": {"this_property": ["r²SCAN single point, 2 runs (14 atoms): 15 s (24 k-points) and 28 s (96 k-points) on 4 vCPUs (AMD EPYC).", "r²SCAN single point with band energies, 2 runs (14 atoms, 60 k-points): 9 s (bands at 35 k-points) and 29 s (bands at 130 k-points) on 16 vCPUs (AMD EPYC).", "r²SCAN+SOC single point with band energies, 4 runs (14 atoms, 48 k-points): from 47 s (bands at 129 k-points) to 1.8 min (bands at 118 k-points) on 16 vCPUs, summing to 4.5 min.", "r²SCAN+SOC single point with band energies, 7 runs (14 atoms, 48 k-points): from 3.9 min to 8.3 min (both of those: bands at 226 k-points) on 16 vCPUs (Intel Xeon), summing to 39 min.", "BoltzTraP2, band interpolation and Boltzmann transport, 3 runs (14 atoms, 6 bands): from 20 s to 58 s (both of those: 2,016 irreducible k-points) on 4 vCPUs (AMD EPYC), summing to 1.9 min.", "BoltzTraP2, band interpolation and search for valleys (14 atoms, 6 bands, 442 irreducible k-points): 8 s on 4 vCPUs (Intel Xeon).", "Together these used 12 vCPU-hours."]}}